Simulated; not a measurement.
{"formula": "ZrMn5P3", "space_group": "P2_1/m", "property": "orbital make-up of the electronic states", "method": {"name": "r²SCAN, with Löwdin's projections of the states", "program": "our DFT code", "known_error": "In our tests on 61 crystals, our DFT code and VASP agreed within 0.05 eV on a centre and 1 point on a share nine times in ten, but another choice of orbitals often changes a share by 10 to 60% of itself, and typically moves a centre by 0.1 eV, or by 0.3 for an early metal's d and 0.7 for a metal's p."}, "notes": ["Our DFT code projects the states on free atoms' orbitals, made orthogonal by Löwdin's method, and our own script averages over energy, so counts and shares are approximate.", "A shell's centre is the mean energy of the middle 80% of its filled states, over all its element's atoms, and its marks are the means around their 10% and 90% points. Its count includes its share of the bonds, so a formally empty shell has one too.", "Energies are from the Fermi level, and states are counted down to −12 eV, or −17 for Zr 4d and P 3p. A shell may have gaps between its marks, so its centre is a mean and needn't be a level. Weight in a distant band can pull a mark far out, and the centre too.", "Densities of states are of both spins, and are converged to about 5%, except beside narrow peaks and in dips. Those at the Fermi level are averaged over about 0.1 eV, so beside a steep edge they take in its tail.", "The rest of the states lies in shells that aren't named, such as most elements' outer s, or in no orbital, as between the atoms. Most metals' empty p shells aren't projected on, so their neighbours' counts and shares take in part of that weight.", "The remaining notes are on the crystal's structure and ground state.", "r²SCAN can give a metal moments that are too large, or that the real one lacks, and can choose the wrong order.", "r²SCAN's large moments on Mn made several metals' volumes over 5% too large in our tests."], "caution": "The crystal's structure or ground state is in some doubt; see the notes after the results.", "structure": {"cell": {"a": 7.14, "b": 3.581, "c": 9.442, "beta": 100.75}, "sites": [["Zr", "2e", 0.1886, 0.25, 0.2755], ["Mn", "2e", 0.0826, 0.25, 0.593], ["Mn", "2e", 0.3756, 0.25, 0.0034], ["Mn", "2e", 0.4642, 0.25, 0.5928], ["Mn", "2e", 0.6895, 0.25, 0.2227], ["Mn", "2e", 0.8737, 0.25, 0.9956], ["P", "2e", 0.0892, 0.25, 0.8375], ["P", "2e", 0.5818, 0.25, 0.8359], ["P", "2e", 0.7481, 0.25, 0.4933]], "relaxed_in": "r²SCAN", "starting_structure": "a guess, made by putting other elements into another crystal's structure, and relaxing or resizing it with learned potentials"}, "values": {"filled_shells": {"Zr 4d": {"electrons_per_atom": 3.2, "centre_eV": -3.07, "lower_mark_eV": -8.2, "upper_mark_eV": -0.6}, "Mn 3d": {"electrons_per_atom": 5.8, "centre_eV": -2.61, "lower_mark_eV": -5.2, "upper_mark_eV": -0.8}, "P 3p": {"electrons_per_atom": 3.9, "centre_eV": -5.16, "lower_mark_eV": -7.0, "upper_mark_eV": -2.2}}, "states_at_the_fermi_level_per_eV_per_atom": 0.45, "mean_states_per_eV_per_atom_in_ranges_from_the_fermi_level": {"−1.5 to 0 eV": 0.69, "−0.3 to 0 eV": 0.48, "0 to 0.3 eV": 0.44, "0 to 1.5 eV": 0.63}, "shares_at_the_fermi_level_percent": {"Mn 3d": 70, "Zr 4d": 14, "P 3p": 8, "the rest": 8}, "states_at_the_fermi_level_per_eV_per_atom_of_its_element": {"Zr 4d": 0.56, "Mn 3d": 0.57, "P 3p": 0.11}}, "ground_state": {"method": "r²SCAN", "program": "our DFT code", "energy_above_hull_meV_per_atom": 0, "magnetic_order": "ferrimagnetic", "kind_of_order_is_decided_in_this_method": false}, "notes_on_the_results": {"notes": ["Within 1.5 eV of the Fermi level the density of states, per eV and atom and averaged over about 0.1 eV, is highest (1.13) at the lower end of that range. Within 1.5 eV of the Fermi level it is lowest (0.42) at −0.35 eV.", "The remaining notes are on the crystal's structure and ground state.", "The magnetic order is undecided, since the lowest states are too close to rank with confidence."]}, "run_times": {"this_property": ["Our DFT code, r²SCAN single point with density of states (18 atoms, 200 k-points, 1,260-point k-mesh for the density of states, spin-polarised): 2.6 min on 16 vCPUs (AMD EPYC)."]}}